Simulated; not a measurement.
{"formula": "BiPd2Se3", "space_group": "P-3m1", "property": "plasma frequency and Fermi velocity", "method": {"name": "r²SCAN", "program": "The DFT code and BoltzTraP2 26.3.1", "known_error": "In our tests on 28 metals, its plasma frequencies missed the measured ones by 13% in the median and were mostly too high, most of all in the magnets Fe and FeSn, at 1.7 and 2.6 times the measured."}, "notes": ["BoltzTraP2 interpolated the bands from 619 irreducible k-points. The sums over the Fermi surface are at 300 K, without spin–orbit coupling. The plasma frequency is Drude's, unscreened. All electrons are taken to have one mean free path λ, which isn't calculated. Correlations that make electrons heavier are left out."], "values": {"plasma_frequency_eV": 3.38, "rms_fermi_velocity_1e5_m_per_s": 4.77, "resistivity_times_mean_free_path_1e-16_ohm_m2": 22.0, "lowest_plasma_frequency_eV": 3.36, "highest_plasma_frequency_eV": 3.41, "resistivity_times_mean_free_path_along_best_axis_1e-16_ohm_m2": 20.4, "resistivity_times_mean_free_path_along_worst_axis_1e-16_ohm_m2": 22.9}, "structure": {"cell": {"a": 7.717, "c": 5.196}, "sites": [["Bi", "2d", "1/3", "2/3", 0.3674], ["Pd", "1a", 0, 0, 0], ["Pd", "3e", 0.5, 0, 0], ["Se", "6i", 0.1755, 0.8245, 0.7622]], "relaxed_in": "r²SCAN", "starting_structure": "a guess, made by putting other elements into a known structure and scaling its cell"}, "ground_state": {"method": "r²SCAN", "program": "dft", "energy_above_hull_meV_per_atom": 59, "magnetic_order": "none"}, "notes_on_the_results": {"notes": ["The plasma frequency is 3.36 eV in the ab plane and 3.41 along c, with a root mean square of 3.38. On their own k-mesh, these sums have 0.43 states per eV and atom at the Fermi level.", "The resistivity times λ is 22.9 × 10⁻¹⁶ Ω m² in the ab plane and 20.4 along c, with a harmonic mean of 22.0."]}, "run_times": {"this_property": ["r²SCAN single point with band energies (12 atoms, 200 k-points, bands at 37 k-points): 31 s on 4 vCPUs (Intel Xeon).", "r²SCAN single point with band energies, 6 runs (12 atoms, 200 k-points): from 15 s (bands at 224 k-points) to 52 s (bands at 320 k-points) on 16 vCPUs, summing to 2.7 min.", "BoltzTraP2, band interpolation and Boltzmann transport, 4 runs (12 atoms, 5 bands): from 4 s (37 irreducible k-points) to 6 s (619 irreducible k-points) on 4 vCPUs (AMD EPYC), summing to 20 s.", "Together these used 46 vCPU-minutes."]}}